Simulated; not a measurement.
{"material": "P4mm BaTiO₃(110) on Fm-3m SrCl₂(110)", "family": "junctions of semiconductors and insulators", "design": {"substrate": "SrCl2", "film": "BaTiO3", "fit": 1}, "method": "One abrupt interface between two stoichiometric slabs in vacuum, at 0 K, with the film strained to the substrate. Indices are on the axes of each space group's standard setting. Each crystal was relaxed beforehand in r²SCAN+rVV10 in VASP. The learned potential PET-MAD ranked its faces and endings, and with D3 chose the arrangement, and but for magnetic metals and some other magnets set the film's thinning and inner displacements and each slab's far face, which DFT holds as they are. r²SCAN+rVV10 in our DFT code (PAW, 480 eV, dipole correction) relaxed up to 6 Å on each side of the interface, and the same atoms of each slab alone, for up to three pairs of endings. The values are those of the pair with the highest work of separation less the cost of its two cuts, which is the potential's less what the bare slabs gain in DFT. Band edges are those of the unstrained bulk crystals in HSE06, plus any spin–orbit shift from r²SCAN in VASP, lined up by the atoms' potentials in each slab's middle, and followed to the interface along any field there.", "check_against_measurements": {"summary": "The valence offsets were compared with published measurements on 103 pairs, whatever face was measured, and the conduction offsets on 40, many of them derived from measured gaps. They were 0.91 and 0.93 eV off (root mean square). Half of the valence offsets were within 0.38 eV, but 19 missed by over 1 eV, and the worst by 3.9 eV. Sorted afterwards, those with a face that is said to be made neutral by a partly filled plane, or with a warning of a field, did no better than predicting no change, and those with a gap of over 6 eV were about 1.2 eV off. The work and the dipole are unchecked. About a fifth of the library was added after this comparison: most of its magnets, ordered alloys and semimetals, every crystal of over 24 atoms, and those with Pr, Nd or a noble gas.", "properties": {"valence offset": {"bar": "missed, with a mean error in a change of 0.92 eV, against a bar of 0.35 and 1.76 for predicting no change", "least_change_taken_as_resolved": "0.95 eV"}, "conduction offset": {"bar": "missed, with a mean error in a change of 0.70 eV, against a bar of 0.35 and 1.42 for predicting no change", "least_change_taken_as_resolved": "0.95 eV"}}}, "known_limit": "Our DFT code often warns that a k-mesh, which is shifted off Γ, lacks the crystal's symmetry. For 107 bulk crystals with that warning, the HSE06 gaps were within 0.1 eV of VASP's. Its effect on the slabs is untested.", "warnings": ["Nothing tests how far the two crystals would react in time, or whether this interface could be grown. Other faces, endings or oxygen contents can give very different values."], "caution": "Some of these results are doubtful; see the notes after them.", "substrate": {"formula": "SrCl2", "space_group": "Fm-3m", "lattice_lengths_A": [6.962, 6.962, 6.962], "face": "(110)", "cells_in_the_ending": 1, "outer_planes_before_relaxing": "SrCl₂, SrCl₂ at 2.5 Å", "on_the_relaxed_bare_face": "each element's outermost atom lies at a depth of 0.0 Å for Cl and 0.3 Å for Sr", "hse06_gap_eV": 6.65, "r2scan_rvv10_gap_without_spin_orbit_coupling_eV": 5.85, "spin_orbit_coupling_included": true, "bare_ionisation_energy_eV": 7.22, "bare_electron_affinity_eV": 0.57}, "film": {"formula": "BaTiO3", "space_group": "P4mm", "lattice_lengths_A": [3.976, 3.976, 4.038], "face": "(110)", "cells_in_the_ending": 1, "outer_planes_before_relaxing": "O, BaTiO at 1.4 Å, O₂ at 2.8 Å (the cut goes through a plane of O₂, and leaves it partly filled, with O)", "on_the_relaxed_bare_face": "each element's outermost atom lies at a depth of 0.0 Å for O, 1.0 Å for Ba and 1.2 Å for Ti", "note": "The lattice lengths are the unstrained crystal's, and the bare levels the strained film's.", "hse06_gap_eV": 3.28, "r2scan_rvv10_gap_without_spin_orbit_coupling_eV": 2.21, "spin_orbit_coupling_included": true, "bare_ionisation_energy_eV": 6.92, "bare_electron_affinity_eV": 3.64}, "fit": "3 cells of BaTiO₃(110) on 2 of SrCl₂(110), with [1-11] along [001], in 68.5 Å² and 153 atoms; the film is strained by +1.1% and −0.4% in the plane and +0.6% along its normal", "values": {"valence_offset_eV": 1.57, "conduction_offset_eV": -1.79, "work_of_separation_J_per_m2": 0.83, "shortest_distance_across_A": 2.26, "interface_dipole_eV": 1.27, "alignment": "straddling (type I), with the lower conduction edge in BaTiO₃ and the higher valence edge in BaTiO₃"}, "standard_errors": {}, "definitions": {"valence_offset_eV": "The film's valence edge less the substrate's.", "conduction_offset_eV": "The film's conduction edge less the substrate's.", "work_of_separation_J_per_m2": "The energy to part the interface into two relaxed slabs, with the film still strained.", "shortest_distance_across_A": "The shortest distance between an atom of the substrate and one of the film.", "interface_dipole_eV": "How far joining raises the film's levels against the substrate's, from where a common vacuum level puts them."}, "search": ["the learned potential PET-MAD, with D3's dispersion, relaxed 32 placings, and has a work of separation of 0.88 J/m² for this one", "SrCl₂ ends, before relaxing and in one cell of its face, in SrCl₂, SrCl₂ at 2.5 Å", "BaTiO₃ ends, before relaxing and in one cell of its face, in O, BaTiO at 1.4 Å, O₂ at 2.8 Å (the cut goes through a plane of O₂, and leaves it partly filled, with O)"], "other_endings": [], "bonding": "shortest distance across 2.26 Å (O–Sr, the film's atom first); contacts within 1.17 times their covalent radii and 0.7 Å of both atoms' shortest: O–Sr 2.9 per nm² at 2.26–2.31 Å, Ti–Cl 1.5 per nm² at 2.77 Å, Ba–Cl 8.8 per nm² at 3.28–3.57 Å", "structure": {"cell_A": [[0.0, 6.962, 0.0], [-9.846, 0.0, 0.0], [0.0, 0.0, 53.76]], "symbols": "Sr Cl Cl Sr Cl Cl Sr Cl Cl Sr Cl Cl Sr Cl Cl Sr Cl Cl Sr Cl Cl Sr Cl Cl Sr Cl Cl Sr Cl Cl Sr Cl Cl Sr Cl Cl Sr Cl Cl Sr Cl Cl Sr Cl Cl Sr Cl Cl O Ba Ti O O O Ba Ti O O O Ba Ti O O O Ba Ti O O O Ba Ti O O O Ba Ti O O O Ba Ti O O O Ba Ti O O O Ba Ti O O O Ba Ti O O O Ba Ti O O O Ba Ti O O O Ba Ti O O O Ba Ti O O O Ba Ti O O O Ba Ti O O O Ba Ti O O O Ba Ti O O O Ba Ti O O O Ba Ti O O O Ba Ti O O", "substrate_atoms": 48, "positions_from_the_learned_potential_A": [[-2.47, 3.48, 7.77], [-4.93, 5.18, 7.46], [-4.92, 1.79, 7.46], [-4.92, 0.0, 9.88], [-2.46, 1.72, 10.04], [-2.46, 5.25, 10.04], [-2.46, 3.48, 12.46], [-4.92, 5.22, 12.46], [-4.92, 1.74, 12.46], [-4.92, 0.0, 14.92], [-2.46, 1.74, 14.92], [-2.46, 5.22, 14.92], [-2.46, 3.48, 17.39], [-4.92, 5.22, 17.39], [-4.92, 1.74, 17.39], [-4.92, 0.0, 19.85], [-2.46, 1.74, 19.85], [-2.46, 5.22, 19.85], [-2.47, 3.55, 22.25], [-4.95, 5.31, 22.48], [-4.87, 1.88, 22.17], [-4.82, 0.37, 24.72], [-2.44, 2.13, 24.76], [-2.48, 5.49, 25.56], [-7.39, 3.48, 7.77], [-0.0, 5.18, 7.46], [-0.0, 1.79, 7.46], [-9.85, 0.0, 9.88], [-7.38, 1.72, 10.04], [-7.38, 5.25, 10.04], [-7.38, 3.48, 12.46], [0.0, 5.22, 12.46], [0.0, 1.74, 12.46], [0.0, 0.0, 14.92], [-7.38, 1.74, 14.92], [-7.38, 5.22, 14.92], [-7.38, 3.48, 17.39], [0.0, 5.22, 17.39], [0.0, 1.74, 17.39], [0.0, 0.0, 19.85], [-7.38, 1.74, 19.85], [-7.38, 5.22, 19.85], [-7.37, 3.45, 22.25], [-9.8, 5.25, 22.5], [-0.06, 1.85, 22.15], [-0.18, 0.27, 24.66], [-7.43, 1.63, 24.49], [-6.79, 5.46, 25.94], [-5.14, 0.95, 46.3], [-4.34, 5.61, 45.27], [-4.49, 1.96, 45.05], [-5.86, 3.38, 45.13], [-3.4, 3.39, 43.8], [-5.1, 1.01, 43.64], [-2.72, 0.97, 42.28], [-6.11, 6.73, 42.34], [-7.55, 0.95, 42.34], [-5.1, 1.0, 40.88], [-3.45, 3.32, 40.93], [-4.38, 5.61, 39.49], [-4.47, 2.1, 39.49], [-5.89, 3.28, 39.49], [-3.45, 3.32, 38.05], [-5.1, 1.0, 38.1], [-2.74, 0.96, 36.66], [-6.11, 6.74, 36.66], [-7.53, 0.96, 36.66], [-5.1, 1.0, 35.22], [-3.45, 3.32, 35.27], [-4.38, 5.61, 33.83], [-4.47, 2.1, 33.83], [-5.89, 3.28, 33.83], [-3.45, 3.3, 32.34], [-5.11, 0.99, 32.48], [-2.73, 0.96, 31.06], [-6.16, 6.73, 30.99], [-7.57, 0.93, 31.04], [-5.14, 0.97, 29.69], [-3.42, 3.32, 29.49], [-4.4, 5.62, 28.2], [-4.53, 2.01, 28.35], [-5.88, 3.3, 28.26], [-5.0, 1.02, 26.95], [-8.42, 3.27, 46.3], [-7.62, 0.97, 45.27], [-7.78, 4.28, 45.05], [-9.14, 5.7, 45.13], [-6.68, 5.72, 43.8], [-8.38, 3.33, 43.64], [-6.0, 3.29, 42.28], [-9.39, 2.09, 42.34], [-0.98, 3.27, 42.34], [-8.38, 3.32, 40.88], [-6.74, 5.64, 40.93], [-7.66, 0.96, 39.49], [-7.75, 4.42, 39.49], [-9.17, 5.6, 39.49], [-6.74, 5.64, 38.05], [-8.38, 3.32, 38.1], [-6.02, 3.28, 36.66], [-9.39, 2.1, 36.66], [-0.97, 3.28, 36.66], [-8.38, 3.32, 35.22], [-6.74, 5.64, 35.27], [-7.66, 0.96, 33.83], [-7.75, 4.42, 33.83], [-9.17, 5.6, 33.83], [-6.76, 5.6, 32.4], [-8.41, 3.3, 32.46], [-6.02, 3.29, 31.03], [-9.36, 2.17, 31.04], [-0.98, 3.27, 31.0], [-8.37, 3.26, 29.71], [-6.72, 5.69, 29.57], [-7.66, 0.92, 27.9], [-7.83, 4.27, 28.2], [-9.22, 5.52, 28.27], [-8.53, 3.2, 27.05], [-1.86, 5.59, 46.3], [-1.06, 3.29, 45.27], [-1.21, 6.6, 45.05], [-2.58, 1.06, 45.13], [-0.12, 1.07, 43.8], [-1.82, 5.65, 43.64], [-9.28, 5.61, 42.28], [-2.82, 4.41, 42.34], [-4.27, 5.59, 42.34], [-1.81, 5.64, 40.88], [-0.17, 1.0, 40.93], [-1.1, 3.28, 39.49], [-1.19, 6.74, 39.49], [-2.61, 0.96, 39.49], [-0.17, 1.0, 38.05], [-1.81, 5.64, 38.1], [-9.3, 5.61, 36.66], [-2.83, 4.42, 36.66], [-4.25, 5.6, 36.66], [-1.81, 5.64, 35.22], [-0.17, 1.0, 35.27], [-1.1, 3.28, 33.83], [-1.19, 6.74, 33.83], [-2.61, 0.96, 33.83], [-0.18, 1.0, 32.41], [-1.81, 5.65, 32.42], [-9.31, 5.6, 31.0], [-2.8, 4.42, 30.91], [-4.25, 5.57, 30.97], [-1.88, 5.54, 29.44], [-0.19, 0.98, 29.64], [-1.12, 3.29, 27.79], [-1.05, 6.96, 28.35], [-2.64, 0.99, 28.29], [-0.28, 0.72, 26.9]], "relaxed_positions_A": [[-2.47, 3.48, 7.77], [-4.93, 5.18, 7.46], [-4.92, 1.79, 7.46], [-4.92, 0.0, 9.88], [-2.46, 1.72, 10.04], [-2.46, 5.25, 10.04], [-2.46, 3.48, 12.46], [-4.92, 5.22, 12.46], [-4.92, 1.74, 12.46], [-4.92, 0.0, 14.92], [-2.46, 1.74, 14.92], [-2.46, 5.22, 14.92], [-2.46, 3.48, 17.39], [-4.92, 5.22, 17.39], [-4.92, 1.74, 17.39], [-4.92, 0.0, 19.85], [-2.46, 1.74, 19.85], [-2.46, 5.22, 19.85], [-2.47, 3.6, 22.33], [-4.96, 5.34, 22.44], [-4.86, 1.9, 22.16], [-4.83, 0.37, 24.71], [-2.45, 2.11, 24.79], [-2.51, 5.46, 25.43], [-7.39, 3.48, 7.77], [-0.0, 5.18, 7.46], [-0.0, 1.79, 7.46], [-9.85, 0.0, 9.88], [-7.38, 1.72, 10.04], [-7.38, 5.25, 10.04], [-7.38, 3.48, 12.46], [0.0, 5.22, 12.46], [0.0, 1.74, 12.46], [0.0, 0.0, 14.92], [-7.38, 1.74, 14.92], [-7.38, 5.22, 14.92], [-7.38, 3.48, 17.39], [0.0, 5.22, 17.39], [0.0, 1.74, 17.39], [0.0, 0.0, 19.85], [-7.38, 1.74, 19.85], [-7.38, 5.22, 19.85], [-7.37, 3.47, 22.29], [-9.79, 5.28, 22.46], [-0.08, 1.88, 22.14], [-0.18, 0.28, 24.66], [-7.44, 1.63, 24.48], [-6.78, 5.44, 25.9], [-5.14, 0.93, 46.28], [-4.34, 5.59, 45.25], [-4.49, 1.94, 45.03], [-5.86, 3.36, 45.11], [-3.4, 3.38, 43.78], [-5.1, 0.99, 43.62], [-2.72, 0.95, 42.27], [-6.1, 6.71, 42.32], [-7.55, 0.93, 42.32], [-5.09, 0.98, 40.86], [-3.45, 3.3, 40.91], [-4.38, 5.59, 39.47], [-4.47, 2.08, 39.47], [-5.89, 3.26, 39.47], [-3.45, 3.3, 38.03], [-5.09, 0.98, 38.08], [-2.74, 0.95, 36.64], [-6.11, 6.72, 36.64], [-7.53, 0.94, 36.64], [-5.09, 0.98, 35.2], [-3.45, 3.3, 35.25], [-4.38, 5.59, 33.81], [-4.47, 2.08, 33.81], [-5.89, 3.26, 33.81], [-3.45, 3.29, 32.32], [-5.11, 0.97, 32.45], [-2.72, 0.95, 31.04], [-6.15, 6.71, 30.98], [-7.57, 0.92, 31.01], [-5.13, 0.96, 29.67], [-3.42, 3.3, 29.48], [-4.39, 5.6, 28.19], [-4.51, 1.98, 28.33], [-5.87, 3.28, 28.23], [-5.01, 0.97, 26.94], [-8.42, 3.25, 46.28], [-7.62, 0.95, 45.25], [-7.77, 4.26, 45.03], [-9.14, 5.68, 45.11], [-6.68, 5.7, 43.78], [-8.38, 3.32, 43.62], [-6.0, 3.27, 42.27], [-9.39, 2.07, 42.32], [-0.98, 3.26, 42.32], [-8.37, 3.3, 40.86], [-6.73, 5.62, 40.91], [-7.66, 0.95, 39.47], [-7.75, 4.4, 39.47], [-9.17, 5.58, 39.47], [-6.73, 5.62, 38.03], [-8.38, 3.3, 38.08], [-6.02, 3.27, 36.64], [-9.39, 2.08, 36.64], [-0.96, 3.26, 36.64], [-8.37, 3.3, 35.2], [-6.73, 5.62, 35.25], [-7.66, 0.95, 33.81], [-7.75, 4.4, 33.81], [-9.17, 5.58, 33.81], [-6.76, 5.58, 32.38], [-8.41, 3.28, 32.44], [-6.01, 3.27, 31.01], [-9.34, 2.15, 31.03], [-0.98, 3.25, 30.97], [-8.37, 3.24, 29.68], [-6.71, 5.68, 29.55], [-7.65, 0.91, 27.92], [-7.82, 4.25, 28.17], [-9.22, 5.51, 28.25], [-8.53, 3.19, 27.02], [-1.86, 5.57, 46.28], [-1.06, 3.27, 45.25], [-1.21, 6.58, 45.03], [-2.58, 1.04, 45.11], [-0.11, 1.06, 43.78], [-1.81, 5.64, 43.62], [-9.28, 5.59, 42.27], [-2.82, 4.39, 42.32], [-4.26, 5.58, 42.32], [-1.81, 5.62, 40.86], [-0.17, 0.98, 40.91], [-1.09, 3.27, 39.47], [-1.19, 6.72, 39.47], [-2.61, 0.94, 39.47], [-0.17, 0.98, 38.03], [-1.81, 5.62, 38.08], [-9.3, 5.59, 36.64], [-2.83, 4.4, 36.64], [-4.25, 5.58, 36.64], [-1.81, 5.62, 35.2], [-0.17, 0.98, 35.25], [-1.09, 3.27, 33.81], [-1.19, 6.72, 33.81], [-2.61, 0.94, 33.81], [-0.18, 0.99, 32.39], [-1.81, 5.63, 32.39], [-9.3, 5.58, 30.98], [-2.79, 4.4, 30.91], [-4.25, 5.56, 30.95], [-1.88, 5.52, 29.42], [-0.19, 0.97, 29.62], [-1.1, 3.27, 27.86], [-1.04, 6.93, 28.34], [-2.64, 0.97, 28.28], [-0.28, 0.69, 26.89]], "largest_force_eV_per_A": 0.008}, "notes_on_the_results": {"warnings": ["In the slab of BaTiO₃, the elements' potentials have shifted from the bulk's by amounts that differ by 0.37 eV, and their mean places its edges.", "BaTiO₃'s bare levels, and so the dipole, are those of its partly filled plane, and may be far from a real surface's. So may the line-up, where the crystals hardly bond.", "The joined cell has rearranged, moving an atom of Cl in SrCl₂ by 1.3 Å and an atom of O in BaTiO₃ by 2.6 Å, and another search could end elsewhere."]}, "run_times": ["structure search with the learned potential PET-MAD and D3 (153 atoms): 402 s on 16 vCPUs (AMD EPYC).", "r²SCAN+rVV10 potentials and edges of a bulk crystal in our DFT code, 2 runs (3 to 5 atoms): 4 to 7 s each on 16 vCPUs (AMD EPYC, Intel Xeon).", "HSE06 band edges of a bulk crystal in our DFT code, 2 runs (3 to 5 atoms): 5 to 14 s each on 16 vCPUs (AMD EPYC, Intel Xeon).", "r²SCAN+rVV10 relaxation of a slab in our DFT code, 3 runs (48 to 153 atoms): 18 to 258 s each on 16 vCPUs (AMD EPYC).", "r²SCAN+rVV10 single point of a slab in our DFT code, 3 runs (48 to 153 atoms): 20 to 177 s each on 16 vCPUs (Intel Xeon)."]}